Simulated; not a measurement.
{"series": "The (100) films of PtAl (B20) with both faces ending in Al and Pt that, as cut, lies 0.92 Å above the next layer, of Al and Pt", "what_changes": "the thickness", "about": "These values are gathered from the members' own records, and the series may have further members that aren't given here. A pair of members is compared in the methods that have both. The methods disagree on it if two put it in opposite orders, each by more than any stated margin, and it's otherwise too close to tell if one is within that margin. Signs are counted likewise. A percentage is null where the mean size is within the margin. Agreement between methods doesn't show that they're right.", "quantities": [{"quantity": "the ballistic conductance per area along [010], in 1/(fΩ m²)", "methods_and_checks": [{"for": ["0.24 nm, of Al2Pt2", "0.49 nm, of Al4Pt4", "0.73 nm, of Al6Pt6", "0.98 nm, of Al8Pt8", "1.22 nm, of Al10Pt10", "1.46 nm, of Al12Pt12", "1.71 nm, of Al14Pt14", "2.19 nm, of Al18Pt18", "2.93 nm, of Al24Pt24", "3.90 nm, of Al32Pt32"], "about": "Plane-wave DFT in VASP, for perfect, free-standing cuts through the crystal, relaxed in r²SCAN in their shortest repeat, and scaled to each other method's lattice. PBEsol+SOC has spin–orbit coupling. Sizes are nominal. The ballistic conductance counts the open channels at 300 K, and isn't a resistivity. It hasn't been checked against measurements."}, {"for": ["4.88 nm, of Al40Pt40"], "about": "Plane-wave DFT in VASP, for perfect, free-standing cuts through the crystal, relaxed in r²SCAN in their shortest repeat, and scaled to each other method's lattice. Sizes are nominal. The ballistic conductance counts the open channels at 300 K, and isn't a resistivity. It hasn't been checked against measurements."}], "members": [{"member": "0.24 nm, of Al2Pt2", "r²SCAN": 1.28, "PBEsol": 1.34, "RPBE": 1.28, "PBEsol+SOC": 1.26}, {"member": "0.49 nm, of Al4Pt4", "r²SCAN": 0.669, "PBEsol": 0.681, "RPBE": 0.684, "PBEsol+SOC": 0.611}, {"member": "0.73 nm, of Al6Pt6", "r²SCAN": 0.452, "PBEsol": 0.462, "RPBE": 0.471, "PBEsol+SOC": 0.411}, {"member": "0.98 nm, of Al8Pt8", "r²SCAN": 0.411, "PBEsol": 0.424, "RPBE": 0.423, "PBEsol+SOC": 0.377}, {"member": "1.22 nm, of Al10Pt10", "r²SCAN": 0.318, "PBEsol": 0.326, "RPBE": 0.327, "PBEsol+SOC": 0.296}, {"member": "1.46 nm, of Al12Pt12", "r²SCAN": 0.258, "PBEsol": 0.265, "RPBE": 0.262, "PBEsol+SOC": 0.256}, {"member": "1.71 nm, of Al14Pt14", "r²SCAN": 0.218, "PBEsol": 0.222, "RPBE": 0.222, "PBEsol+SOC": 0.208}, {"member": "2.19 nm, of Al18Pt18", "r²SCAN": 0.191, "PBEsol": 0.194, "RPBE": 0.198, "PBEsol+SOC": 0.183}, {"member": "2.93 nm, of Al24Pt24", "r²SCAN": 0.179, "PBEsol": 0.182, "RPBE": 0.185, "PBEsol+SOC": 0.168}, {"member": "3.90 nm, of Al32Pt32", "r²SCAN": 0.172, "PBEsol": 0.177, "RPBE": 0.183, "PBEsol+SOC": 0.16}, {"member": "4.88 nm, of Al40Pt40", "r²SCAN": 0.163, "PBEsol": 0.167, "RPBE": 0.177}], "agreement": {"margin": 0.006, "all methods": {"on_each_member's_sign": {"agree": 11, "disagree": 0}, "on_each_pair's_order": {"agree": 53, "disagree": 0, "too_close_to_tell": 2}}, "PBEsol against r²SCAN": {"on_each_member's_sign": {"agree": 11, "disagree": 0}, "on_each_pair's_order": {"agree": 54, "disagree": 0, "too_close_to_tell": 1}, "mean_difference": 0.0117, "mean_absolute_difference_as_percent_of_the_mean_size": 3.0, "mean_absolute_difference_in_changes_between_members_as_percent_of_their_mean_size": 4.1}, "RPBE against r²SCAN": {"on_each_member's_sign": {"agree": 11, "disagree": 0}, "on_each_pair's_order": {"agree": 53, "disagree": 0, "too_close_to_tell": 2}, "mean_difference": 0.00918, "mean_absolute_difference_as_percent_of_the_mean_size": 2.3, "mean_absolute_difference_in_changes_between_members_as_percent_of_their_mean_size": 2.1}, "PBEsol+SOC against r²SCAN": {"on_each_member's_sign": {"agree": 10, "disagree": 0}, "on_each_pair's_order": {"agree": 45, "disagree": 0}, "mean_difference": -0.0218, "mean_absolute_difference_as_percent_of_the_mean_size": 5.3, "mean_absolute_difference_in_changes_between_members_as_percent_of_their_mean_size": 5.8}}}, {"quantity": "the ballistic conductance per area along [001], in 1/(fΩ m²)", "methods_and_checks": [{"for": ["0.24 nm, of Al2Pt2", "0.49 nm, of Al4Pt4", "0.73 nm, of Al6Pt6", "0.98 nm, of Al8Pt8", "1.22 nm, of Al10Pt10", "1.46 nm, of Al12Pt12", "1.71 nm, of Al14Pt14", "2.19 nm, of Al18Pt18", "2.93 nm, of Al24Pt24", "3.90 nm, of Al32Pt32"], "about": "Plane-wave DFT in VASP, for perfect, free-standing cuts through the crystal, relaxed in r²SCAN in their shortest repeat, and scaled to each other method's lattice. PBEsol+SOC has spin–orbit coupling. Sizes are nominal. The ballistic conductance counts the open channels at 300 K, and isn't a resistivity. It hasn't been checked against measurements."}, {"for": ["4.88 nm, of Al40Pt40"], "about": "Plane-wave DFT in VASP, for perfect, free-standing cuts through the crystal, relaxed in r²SCAN in their shortest repeat, and scaled to each other method's lattice. Sizes are nominal. The ballistic conductance counts the open channels at 300 K, and isn't a resistivity. It hasn't been checked against measurements."}], "members": [{"member": "0.24 nm, of Al2Pt2", "r²SCAN": 1.3, "PBEsol": 1.31, "RPBE": 1.26, "PBEsol+SOC": 1.28}, {"member": "0.49 nm, of Al4Pt4", "r²SCAN": 0.628, "PBEsol": 0.647, "RPBE": 0.656, "PBEsol+SOC": 0.601}, {"member": "0.73 nm, of Al6Pt6", "r²SCAN": 0.485, "PBEsol": 0.5, "RPBE": 0.487, "PBEsol+SOC": 0.453}, {"member": "0.98 nm, of Al8Pt8", "r²SCAN": 0.432, "PBEsol": 0.438, "RPBE": 0.436, "PBEsol+SOC": 0.394}, {"member": "1.22 nm, of Al10Pt10", "r²SCAN": 0.312, "PBEsol": 0.318, "RPBE": 0.32, "PBEsol+SOC": 0.286}, {"member": "1.46 nm, of Al12Pt12", "r²SCAN": 0.243, "PBEsol": 0.25, "RPBE": 0.258, "PBEsol+SOC": 0.242}, {"member": "1.71 nm, of Al14Pt14", "r²SCAN": 0.241, "PBEsol": 0.245, "RPBE": 0.243, "PBEsol+SOC": 0.215}, {"member": "2.19 nm, of Al18Pt18", "r²SCAN": 0.195, "PBEsol": 0.198, "RPBE": 0.205, "PBEsol+SOC": 0.179}, {"member": "2.93 nm, of Al24Pt24", "r²SCAN": 0.17, "PBEsol": 0.173, "RPBE": 0.181, "PBEsol+SOC": 0.16}, {"member": "3.90 nm, of Al32Pt32", "r²SCAN": 0.159, "PBEsol": 0.162, "RPBE": 0.175, "PBEsol+SOC": 0.153}, {"member": "4.88 nm, of Al40Pt40", "r²SCAN": 0.16, "PBEsol": 0.163, "RPBE": 0.175}], "agreement": {"margin": 0.006, "all methods": {"on_each_member's_sign": {"agree": 11, "disagree": 0}, "on_each_pair's_order": {"agree": 51, "disagree": 0, "too_close_to_tell": 4}}, "PBEsol against r²SCAN": {"on_each_member's_sign": {"agree": 11, "disagree": 0}, "on_each_pair's_order": {"agree": 53, "disagree": 0, "too_close_to_tell": 2}, "mean_difference": 0.00718, "mean_absolute_difference_as_percent_of_the_mean_size": 1.8, "mean_absolute_difference_in_changes_between_members_as_percent_of_their_mean_size": 1.8}, "RPBE against r²SCAN": {"on_each_member's_sign": {"agree": 11, "disagree": 0}, "on_each_pair's_order": {"agree": 51, "disagree": 0, "too_close_to_tell": 4}, "mean_difference": 0.00645, "mean_absolute_difference_as_percent_of_the_mean_size": 3.5, "mean_absolute_difference_in_changes_between_members_as_percent_of_their_mean_size": 5.1}, "PBEsol+SOC against r²SCAN": {"on_each_member's_sign": {"agree": 10, "disagree": 0}, "on_each_pair's_order": {"agree": 44, "disagree": 0, "too_close_to_tell": 1}, "mean_difference": -0.0202, "mean_absolute_difference_as_percent_of_the_mean_size": 4.8, "mean_absolute_difference_in_changes_between_members_as_percent_of_their_mean_size": 4.1}}}, {"quantity": "the excess energy over the bulk and any surplus element, for the nominal surface, as a mean of both faces, in J/m²", "methods_and_checks": [{"for": ["0.24 nm, of Al2Pt2", "0.49 nm, of Al4Pt4", "0.73 nm, of Al6Pt6", "0.98 nm, of Al8Pt8", "1.22 nm, of Al10Pt10", "1.46 nm, of Al12Pt12", "1.71 nm, of Al14Pt14", "2.19 nm, of Al18Pt18", "2.93 nm, of Al24Pt24", "3.90 nm, of Al32Pt32"], "about": "Plane-wave DFT in VASP, for perfect, free-standing cuts through the crystal, relaxed in r²SCAN in their shortest repeat, and scaled to each other method's lattice. PBEsol+SOC has spin–orbit coupling. Sizes are nominal. The ballistic conductance counts the open channels at 300 K, and isn't a resistivity. It hasn't been checked against measurements."}, {"for": ["4.88 nm, of Al40Pt40"], "about": "Plane-wave DFT in VASP, for perfect, free-standing cuts through the crystal, relaxed in r²SCAN in their shortest repeat, and scaled to each other method's lattice. Sizes are nominal. The ballistic conductance counts the open channels at 300 K, and isn't a resistivity. It hasn't been checked against measurements."}], "members": [{"member": "0.24 nm, of Al2Pt2", "r²SCAN": 1.37, "PBEsol": 1.49, "RPBE": 1.07}, {"member": "0.49 nm, of Al4Pt4", "r²SCAN": 1.53, "PBEsol": 1.64, "RPBE": 1.21}, {"member": "0.73 nm, of Al6Pt6", "r²SCAN": 1.53, "PBEsol": 1.64, "RPBE": 1.22}, {"member": "0.98 nm, of Al8Pt8", "r²SCAN": 1.55, "PBEsol": 1.66, "RPBE": 1.23}, {"member": "1.22 nm, of Al10Pt10", "r²SCAN": 1.55, "PBEsol": 1.66, "RPBE": 1.23}, {"member": "1.46 nm, of Al12Pt12", "r²SCAN": 1.55, "PBEsol": 1.66, "RPBE": 1.23}, {"member": "1.71 nm, of Al14Pt14", "r²SCAN": 1.54, "PBEsol": 1.65, "RPBE": 1.23}, {"member": "2.19 nm, of Al18Pt18", "r²SCAN": 1.54, "PBEsol": 1.65, "RPBE": 1.22}, {"member": "2.93 nm, of Al24Pt24", "r²SCAN": 1.53, "PBEsol": 1.64, "RPBE": 1.22}, {"member": "3.90 nm, of Al32Pt32", "r²SCAN": 1.53, "PBEsol": 1.64, "RPBE": 1.22}, {"member": "4.88 nm, of Al40Pt40", "r²SCAN": 1.53, "PBEsol": 1.64, "RPBE": 1.21}], "agreement": {"margin": 0.03, "all methods": {"on_each_member's_sign": {"agree": 11, "disagree": 0}, "on_each_pair's_order": {"agree": 10, "disagree": 0, "too_close_to_tell": 45}}, "PBEsol against r²SCAN": {"on_each_member's_sign": {"agree": 11, "disagree": 0}, "on_each_pair's_order": {"agree": 10, "disagree": 0, "too_close_to_tell": 45}, "mean_difference": 0.111, "mean_absolute_difference_as_percent_of_the_mean_size": 7.3, "mean_absolute_difference_in_changes_between_members_as_percent_of_their_mean_size": 4.7}, "RPBE against r²SCAN": {"on_each_member's_sign": {"agree": 11, "disagree": 0}, "on_each_pair's_order": {"agree": 10, "disagree": 0, "too_close_to_tell": 45}, "mean_difference": -0.315, "mean_absolute_difference_as_percent_of_the_mean_size": 20.7, "mean_absolute_difference_in_changes_between_members_as_percent_of_their_mean_size": 18.7}}}]}